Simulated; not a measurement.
{"formula": "La6CoSn2S14", "space_group": "P3", "property": "magnetic ground state among collinear orders", "method": {"name": "r²SCAN", "program": "dft", "known_error": "On insulators without a U in our tests, it told rightly whether a magnet has a net moment or is an antiferromagnet in 124 of 135, missed measured ordered moments by 0.4 μB on average, and gave an order to 9 of 22 that really have none. Its competing phases and elements may have used any of our builds. Put on one zero, their energies agreed within 0.13 meV per atom in nine of ten, but about one magnetic run in fifty ended in another state."}, "notes": ["The moments are spins alone, and a site's is that within a sphere whose radius is about 0.4 of its atom's shortest bond.", "A label such as S3 counts that element's sites, in the structure's order.", "The values with spin–orbit coupling rest on a further run, with no atom moved and the spins started along c. All the others leave it out."], "caution": "Some of these results are doubtful; see the notes after them.", "values": {"magnetic_order": "ferromagnetic", "kind_of_order_is_decided_in_this_method": false, "net_moment_μB_per_formula_unit": 3.0, "magnetisation_T": 0.063, "site_moments_μB": {"Co": 2.51, "S3": 0.05, "S5": 0.05}, "with_spin_orbit": {"sizes_of_spin_moments_μB": {"Co": 2.51}, "net_spin_moment_μB_per_formula_unit": 3.0}, "without_it_on_the_same_k_points": {"sizes_of_spin_moments_μB": {"Co": 2.51}, "net_spin_moment_μB_per_formula_unit": 3.0}, "list_of_orders": [{"order": "spins opposed in none of the Co–Co pairs at 6.06 Å and 2/3 at 10.32 Å", "energy_meV_per_magnetic_atom": -0.1}, {"order": "spins opposed in all of the Co–Co pairs at 6.06 Å and none at 10.32 Å", "energy_meV_per_magnetic_atom": -0.1}, {"order": "parallel spins", "energy_meV_per_magnetic_atom": 0}, {"order": "spins opposed in all of the Co–Co pairs at 6.06 Å and 2/3 at 10.32 Å", "energy_meV_per_magnetic_atom": 0.0}]}, "structure": {"cell": {"a": 10.321, "c": 6.061}, "sites": [["La", "3d", 0.1334, 0.3561, 0], ["La", "3d", 0.3547, 0.2197, 0.5015], ["Co", "1a", 0, 0, 0.7809], ["Sn", "1b", "1/3", "2/3", 0.4277], ["Sn", "1c", "2/3", "1/3", 0.9226], ["S", "1b", "1/3", "2/3", 0.8155], ["S", "1c", "2/3", "1/3", 0.3107], ["S", "3d", 0.0935, 0.2397, 0.5509], ["S", "3d", 0.0911, 0.5768, 0.2638], ["S", "3d", 0.2421, 0.1507, 0.0113], ["S", "3d", 0.5173, 0.091, 0.7582]], "relaxed_in": "r²SCAN", "starting_structure": "a guess, made by putting other elements into a known structure and scaling its cell"}, "ground_state": {"method": "r²SCAN", "program": "dft", "energy_above_hull_meV_per_atom": 11}, "notes_on_the_results": {"notes": ["By their coarse meshes of k-points, the list's energies can be several meV off.", "The lowest orders that were compared lie within 1 meV per magnetic atom of each other, so in this method the crystal would order only below about 10 K, if at all, unless other pairs of spins couple more strongly.", "The magnetic order is undecided, since the lowest states are too close to rank with confidence. One of them has opposed spins and no net moment, and the values are for another.", "No state is clearly lower than this one, of those found from 15 collinear starts. The list's distances and energies, per Co, are from rougher runs with fewer k-points, on one structure close to the final one. With the two compared states relaxed and with the full k-points, the best other state lies 0.2 meV per Co lower. That is so slight that parallel spins are shown by convention.", "Without a U, the gap in r²SCAN of a compound with moments on an open d shell can be several times too narrow."]}}